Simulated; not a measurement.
{"formula": "TiPdIn2", "space_group": "Cmcm", "property": "plasma frequency and Fermi velocity", "method": {"name": "r²SCAN", "program": "The DFT code and BoltzTraP2 26.3.1", "known_error": "In our tests on 28 metals, its plasma frequencies missed the measured ones by 13% in the median and were mostly too high, most of all in the magnets Fe and FeSn, at 1.7 and 2.6 times the measured."}, "notes": ["BoltzTraP2 interpolated the bands from 473 irreducible k-points. The sums over the Fermi surface are at 300 K, without spin–orbit coupling, averaged over magnetic domains. The plasma frequency is Drude's, unscreened. All electrons are taken to have one mean free path λ, which isn't calculated. Correlations that make electrons heavier are left out.", "These are the figures of the magnetic order that is given, and can change much with that order.", "The remaining notes are on the crystal's structure and ground state.", "r²SCAN can give a metal moments that are too large, or that the real one lacks, and can choose the wrong order."], "caution": "The crystal's structure or ground state is in some doubt; see the notes after the results.", "values": {"plasma_frequency_eV": 2.53, "rms_fermi_velocity_1e5_m_per_s": 3.74, "resistivity_times_mean_free_path_1e-16_ohm_m2": 30.8, "lowest_plasma_frequency_eV": 1.55, "highest_plasma_frequency_eV": 2.93, "resistivity_times_mean_free_path_along_best_axis_1e-16_ohm_m2": 23.9, "resistivity_times_mean_free_path_along_worst_axis_1e-16_ohm_m2": 71.4}, "structure": {"cell": {"a": 4.488, "b": 10.521, "c": 6.624}, "sites": [["Ti", "4c", 0, 0.0743, 0.25], ["Pd", "4c", 0, 0.8231, 0.25], ["In", "8f", 0, 0.3643, 0.0265]], "relaxed_in": "r²SCAN", "starting_structure": "a guess, made by putting other elements into a known structure and scaling its cell"}, "ground_state": {"method": "r²SCAN", "program": "dft", "energy_above_hull_meV_per_atom": 153, "magnetic_order": "antiferromagnetic"}, "notes_on_the_results": {"notes": ["The plasma frequency is 2.93 eV along a, 2.87 along b and 1.55 along c, with a root mean square of 2.53. On their own k-mesh, these sums have 0.34 states per eV and atom at the Fermi level.", "The resistivity times λ is 23.9 × 10⁻¹⁶ Ω m² along a, 24.0 along b and 71.4 along c, with a harmonic mean of 30.8.", "The remaining notes are on the crystal's structure and ground state.", "In its magnetic order, a distortion strains the crystal by up to 1.1% and shifts atoms by up to 0.03 Å, which is averaged out in the structure that is given."]}, "run_times": {"this_property": ["r²SCAN single point with band energies, 5 runs (16 atoms, 300 k-points, spin-polarised): from 29 s (bands at 82 k-points) to 1.7 min (bands at 214 k-points) on 16 vCPUs, summing to 6.7 min.", "BoltzTraP2, band interpolation and Boltzmann transport, 3 runs (16 atoms, 20 bands): from 3 s (82 irreducible k-points) to 5 s (473 irreducible k-points) on 4 vCPUs (AMD EPYC), summing to 11 s.", "Together these used 1.8 vCPU-hours."]}}